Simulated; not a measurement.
{"formula": "Gd2RuO6", "space_group": "C2/c", "property": "pair of antisites", "of": {"defect": "Gd and Ru on each other's sites", "charge": 0}, "method": {"name": "r²SCAN supercell, relaxed in a fixed cell", "program": "dft", "known_error": "It wasn't checked against measurement; in our tests larger cells changed it by up to 0.52 eV, and may change it by more where the two atoms aren't neighbours or leave their sites."}, "notes": ["Two nearby atoms of unlike elements, from among Gd and Ru, were exchanged in an antiferromagnetic supercell of 72 atoms that repeats every 10.0 Å, and all atoms were relaxed in the fixed cell.", "Only the neutral defect was calculated, though in a crystal with a gap a charged one may cost less.", "An element's sites are numbered in the order in which the structure lists them.", "The remaining notes are on the crystal's structure and ground state.", "r²SCAN can choose the wrong magnetic order, or give one to a crystal that really has none."], "caution": "The crystal's structure or ground state is in some doubt; see the notes after the results.", "values": {"energy_to_exchange_two_nearby_atoms_eV": 2.65}, "structure": {"cell": {"a": 16.333, "b": 11.218, "c": 5.443, "beta": 108.43}, "sites": [["Gd", "4e", 0, 0.1074, 0.25], ["Gd", "4e", 0, 0.6333, 0.25], ["Gd", "8f", 0.176, 0.1099, 0.8749], ["Ru", "8f", 0.1506, 0.3523, 0.45], ["O", "8f", 0.0738, 0.2362, 0.5872], ["O", "8f", 0.0782, 0.4646, 0.4865], ["O", "8f", 0.0929, 0.0184, 0.0716], ["O", "8f", 0.1066, 0.2797, 0.1425], ["O", "8f", 0.2298, 0.2964, 0.7378], ["O", "8f", 0.2313, 0.4476, 0.3702]], "relaxed_in": "r²SCAN", "starting_structure": "a guess, made by putting other elements into another crystal's structure, and relaxing or resizing it with learned potentials"}, "ground_state": {"method": "r²SCAN", "program": "dft", "energy_above_hull_meV_per_atom": 15, "magnetic_order": "antiferromagnetic", "kind_of_order_is_decided_in_this_method": false}, "notes_on_the_results": {"notes": ["The cheapest pair is Gd3–Ru (3.89 Å), whose exchange takes 2.65 eV.", "The mean distance to the atoms that were nearest to each site goes from 2.38 to 2.14 Å with Ru on Gd3's site (7 O, which end at 1.79 to 3.17 Å) and from 1.81 to 2.28 Å with Gd on Ru's site (4 O, which end at 2.13 to 2.60 Å). Those atoms are each site's nearest before the swap, and needn't be so afterwards. The distances that shorten by 0.4 Å or more, to under 3.6 Å, are 1 O–Ru from 2.42 to 1.79 Å, 1 O–Ru from 2.40 to 1.94 Å, 1 Gd–O from 2.84 to 2.43 Å, 1 O–Ru from 2.98 to 2.17 Å, 1 O–Ru from 2.98 to 2.35 Å, 1 Ru–Ru from 3.87 to 3.32 Å and 7 more, which may include new bonds. In all, 3 O move by 0.6 to 0.9 Å.", "The exchanged atoms' moments: Ru +0.9 μB, against +0.8 on its own site; Gd +6.8 μB, against +6.8 on its own site. Each is counted in a sphere whose size follows the atom's shortest bond, so part of a change can come from that. The crystal's gap in r²SCAN is 0.98 eV, and the swap leaves 1.0 empty states in it, about 0.3 eV above the valence band. Further empty levels lie down to about 0.2 eV under the conduction band.", "One Gd lies 6.4 Å away, about as far as the supercell reaches, yet its bond to one O, which is 4.9 Å from the defect, goes from 2.49 to 2.61 Å. So the distortion may be that of the defect and its copies together, and a lone one's may differ. A learned potential (PET-OMat) gave DFT its first guesses, and found no other low minimum by pushing the atoms around this pair, leaving aside any in which it goes back. Also relaxed: Gd1–Ru (3.62 Å), 0.01 eV higher; another Gd1–Ru (3.62 Å), 0.03 eV higher; another Gd3–Ru (3.89 Å), 0.03 eV higher; Gd3–Ru (3.81 Å), 0.16 eV higher; another Gd3–Ru (3.81 Å), 0.16 eV higher; Gd3–Ru (3.51 Å), 0.18 eV higher; another Gd3–Ru (3.51 Å), 0.21 eV higher; Gd3–Ru (3.95 Å), 0.31 eV higher; another Gd3–Ru (3.95 Å), 0.34 eV higher; Gd2–Ru (3.36 Å), 1.51 eV higher; another Gd2–Ru (3.36 Å), 1.52 eV higher; Gd2–Ru (3.83 Å), 1.87 eV higher; and 1 more.", "The remaining notes are on the crystal's structure and ground state.", "The magnetic order is undecided, since the lowest states are too close to rank with confidence.", "Without a U, the gap in r²SCAN of a compound with moments on an open d shell can be several times too narrow.", "The ground state leaves out spin–orbit coupling, which is strong on Ru, and can change or remove the moments, and with them the order and any gap."]}, "run_times": {"this_property": ["The learned potential PET-OMat, relaxations of a supercell with an antisite pair (72 atoms, 14 defect positions): 98 s on 16 vCPUs (Intel Xeon).", "r²SCAN relaxation in a fixed cell, 23 runs (72 atoms, 12 k-points, spin-polarised): from 85 s (4 steps) to 7.2 min (13 steps) on 16 vCPUs (AMD EPYC), summing to 71 min.", "r²SCAN single point, 49 runs (72 atoms, spin-polarised): from 30 s (12 k-points) to 4.2 min (48 k-points) on 16 vCPUs (AMD EPYC), summing to 71 min.", "Together these used 38 vCPU-hours.", "Its runs, timed or not, include those on the perfect crystal."]}}